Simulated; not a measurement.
{"formula": "Pt5Ga3", "space_group": "Pbam", "property": "orbital make-up of the electronic states", "method": {"name": "r²SCAN, with Löwdin's projections of the states", "program": "our DFT code", "known_error": "In our tests on 61 crystals, our DFT code and VASP agreed within 0.05 eV on a centre and 1 point on a share nine times in ten, but another choice of orbitals often changes a share by 10 to 60% of itself, and typically moves a centre by 0.1 eV, or by 0.3 for an early metal's d and 0.7 for a metal's p."}, "notes": ["Our DFT code projects the states on free atoms' orbitals, made orthogonal by Löwdin's method, and our own script averages over energy, so counts and shares are approximate.", "A shell's centre is the mean energy of the middle 80% of its filled states, over all its element's atoms, and its marks are the means around their 10% and 90% points. Its count includes its share of the bonds, so a formally empty shell has one too.", "Energies are from the Fermi level, and states are counted down to −12 eV, or −17 for Ga 4s and Ga 4p. A shell may have gaps between its marks, so its centre is a mean and needn't be a level. Weight in a distant band can pull a mark far out, and the centre too.", "Densities of states are of both spins, and are converged to about 5%, except beside narrow peaks and in dips. Those at the Fermi level are averaged over about 0.1 eV, so beside a steep edge they take in its tail.", "The rest of the states lies in shells that aren't named, such as most elements' outer s, or in no orbital, as between the atoms. Most metals' empty p shells aren't projected on, so their neighbours' counts and shares take in part of that weight.", "These states are calculated without spin–orbit coupling, which would split Pt 5d."], "structure": {"cell": {"a": 5.516, "b": 10.949, "c": 3.943}, "sites": [["Pt", "2a", 0, 0, 0], ["Pt", "4g", 0.0734, 0.2713, 0], ["Pt", "4h", 0.21, 0.6075, 0.5], ["Ga", "2c", 0, 0.5, 0], ["Ga", "4h", 0.1715, 0.8574, 0.5]], "relaxed_in": "r²SCAN", "starting_structure": "a guess, made by putting other elements into another crystal's structure, and relaxing or resizing it with learned potentials"}, "values": {"filled_shells": {"Pt 5d": {"electrons_per_atom": 9.0, "centre_eV": -3.88, "lower_mark_eV": -6.4, "upper_mark_eV": -1.7}, "Ga 4s": {"electrons_per_atom": 1.1, "centre_eV": -8.0, "lower_mark_eV": -10.6, "upper_mark_eV": -2.3}, "Ga 4p": {"electrons_per_atom": 2.2, "centre_eV": -5.2, "lower_mark_eV": -8.9, "upper_mark_eV": -1.5}}, "states_at_the_fermi_level_per_eV_per_atom": 0.29, "mean_states_per_eV_per_atom_in_ranges_from_the_fermi_level": {"−1.5 to 0 eV": 0.33, "−0.3 to 0 eV": 0.22, "0 to 0.3 eV": 0.37, "0 to 1.5 eV": 0.36}, "shares_at_the_fermi_level_percent": {"Pt 5d": 56, "Ga 4p": 27, "Ga 4s": 5, "the rest": 12}, "states_at_the_fermi_level_per_eV_per_atom_of_its_element": {"Pt 5d": 0.26, "Ga 4s": 0.037, "Ga 4p": 0.21}}, "ground_state": {"method": "r²SCAN", "program": "our DFT code", "energy_above_hull_meV_per_atom": 21, "magnetic_order": "none"}, "notes_on_the_results": {"notes": ["Within 1.5 eV of the Fermi level the density of states, per eV and atom and averaged over about 0.1 eV, is highest (0.66) at the lower end of that range. Within 1.5 eV of the Fermi level it is lowest (0.15) at −0.40 eV."]}, "run_times": {"this_property": ["Our DFT code, r²SCAN single point with density of states (16 atoms, 252 k-points, 1,224-point k-mesh for the density of states): 60 s on 16 vCPUs (Intel Xeon)."]}}